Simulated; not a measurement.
{"formula": "Ti2Se9", "space_group": "P-1", "property": "Bader charges", "method": {"name": "r²SCAN+rVV10, with Bader's analysis of the density", "program": "our DFT code", "known_error": "In our tests on over 100 crystals, our DFT code's and VASP's mean charges of an element differed by 0.01 e in the median, and by about 0.3 e at most, in perchlorates, where our DFT code's match a calculation with all the electrons."}, "notes": ["Sites are numbered by element in the order of the structure's list, and are given only where an element's atoms differ by 0.05 e or more.", "A Bader charge is not an oxidation state: in a salt it's usually smaller, and in an alloy it also counts how the atoms share the space.", "Our own script averages the atoms' charges, and gives any maximum of the density on a bond between two like atoms of a non-metal or metalloid to those atoms."], "caution": "The crystal's structure or ground state is in some doubt; see the notes after the results.", "structure": {"cell": {"a": 8.189, "b": 8.294, "c": 8.43, "alpha": 97.52, "beta": 95.21, "gamma": 91.06}, "sites": [["Ti", "2i", 0.0893, 0.1491, 0.1152], ["Ti", "2i", 0.4052, 0.3899, 0.3499], ["Se", "2i", 0.052, 0.5897, 0.7731], ["Se", "2i", 0.0812, 0.8414, 0.1611], ["Se", "2i", 0.1125, 0.281, 0.4156], ["Se", "2i", 0.1638, 0.0224, 0.8252], ["Se", "2i", 0.2258, 0.4277, 0.0881], ["Se", "2i", 0.3116, 0.6641, 0.508], ["Se", "2i", 0.4079, 0.0942, 0.1949], ["Se", "2i", 0.468, 0.3154, 0.6459], ["Se", "2i", 0.4758, 0.6923, 0.9214]], "relaxed_in": "r²SCAN+rVV10", "starting_structure": "a guess, made by putting other elements into another crystal's structure, and relaxing or resizing it with learned potentials"}, "values": {"mean_charges_e": {"Ti": 1.64, "Se": -0.36}, "charges_of_unlike_sites_e": {"Se1": -0.22, "Se2": -0.39, "Se3": -0.43, "Se4": -0.39, "Se5": -0.42, "Se6": -0.38, "Se7": -0.42, "Se8": -0.41, "Se9": -0.22}, "mean_basin_volumes_Å3": {"Ti": 9.4, "Se": 28.9}}, "ground_state": {"method": "r²SCAN+rVV10", "program": "our DFT code", "energy_above_hull_meV_per_atom": 26, "magnetic_order": "none"}, "notes_on_the_results": {"notes": ["The remaining notes are on the crystal's structure and ground state.", "At its size, the gap in r²SCAN+rVV10 is typically 20 to 40% too narrow, by our tests, and can be under half the real one."]}, "run_times": {"this_property": ["Our DFT code, r²SCAN+rVV10 single point with Bader charges (22 atoms, 90 k-points): 39 s on 16 vCPUs (AMD EPYC)."]}}